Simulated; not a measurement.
{"formula": "KCmTe4", "space_group": "P4/nbm", "property": "effective masses", "method": {"name": "r²SCAN+rVV10 without spin–orbit coupling or phonons, as the bare bands' conductivity masses, averaged over each edge's carriers at 300 K", "program": "The DFT code and BoltzTraP2 26.3.1", "known_error": "We have no test on magnets or on f bands, whose masses depend strongly on the functional."}, "notes": ["A carrier's mass is the harmonic mean over directions.", "The distance to the next band is the least at one k-point, among the states within 0.1 eV of the edge.", "The masses are averaged over magnetic domains.", "The moments are held in their order, which a real crystal may have lost at 300 K. Another order, even of nearly the same energy, can halve or double a heavy mass.", "In reality an actinide's 5f bands are much changed by spin–orbit coupling and by correlation, which are left out, so the figures for any edge that is made of them are only a rough guide.", "The remaining notes are on the crystal's structure and ground state.", "Nearly all the compounds of Cm from which the hull is built are copies of like elements' compounds, so a missing competing phase is likelier than usual.", "Without spin–orbit coupling, a narrow gap in r²SCAN+rVV10 of a compound of Sb, Te, Hg or Tl can be too wide as well as too narrow.", "r²SCAN+rVV10 can choose the wrong magnetic order, or give one to a crystal that really has none."], "caution": "The crystal's structure or ground state is in some doubt; see the notes after the results.", "values": {"electron_mass_mₑ": 0.74, "electron_masses_by_direction_mₑ": {"in the ab plane": 0.51, "along c": 13}, "electron_density_of_states_mass_mₑ": 2.2, "effective_density_of_conduction_states_at_300_K_per_cm3": 8.3e+19, "distance_to_the_next_conduction_band_of_its_spin_eV": 0.0, "hole_mass_mₑ": 0.54, "hole_masses_by_direction_mₑ": {"in the ab plane": 0.36, "along c": 21}, "hole_density_of_states_mass_mₑ": 1.0, "effective_density_of_valence_states_at_300_K_per_cm3": 2.7e+19, "distance_to_the_next_valence_band_of_its_spin_eV": 0.54}, "structure": {"origin_choice": 2, "cell": {"a": 6.876, "c": 8.656}, "sites": [["K", "2a", 0.25, 0.25, 0], ["Cm", "2b", 0.25, 0.25, 0.5], ["Te", "8m", 0.1062, 0.8938, 0.2837]], "relaxed_in": "r²SCAN+rVV10", "starting_structure": "a guess, made by putting other elements into another crystal's structure, with its cell estimated from like compounds, by learned potentials and a fit to DFT's volumes"}, "ground_state": {"method": "r²SCAN+rVV10", "program": "dft", "energy_above_hull_meV_per_atom": 0, "magnetic_order": "antiferromagnetic"}, "notes_on_the_results": {"notes": ["The magnetic cell is twice as large as the crystal's primitive cell. That folds the bands, so the next band can be the same one, brought from another wavevector.", "The remaining notes are on the crystal's structure and ground state.", "The ground state's band edges weren't searched for again with spin–orbit coupling, so its gap with that may be too wide."]}, "run_times": {"this_property": ["r²SCAN+rVV10 single point with band energies, 7 runs (24 atoms, 4×4×4 k-mesh, spin-polarised): from 82 s (bands at 18 k-points) to 8.9 min (bands at 320 k-points) on 16 vCPUs (Intel Xeon), summing to 36 min.", "BoltzTraP2, band interpolation and Boltzmann transport (24 atoms, 18 bands, 621 irreducible k-points): 9 s on 4 vCPUs (Intel Xeon).", "Together these used 9.6 vCPU-hours."]}}